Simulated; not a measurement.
{"title": "A molecule breaks one of a surface atom's bonds (the etchant: COF₂; the proton's relay: none; the surface: amorphous Si₃N₄ with 4.3 F and 4.3 NH per nm²; the site: 2; the bond: to *N (a back bond); the atom's end groups: F₂; the atom's bonds to the solid: 2; the earlier steps: 1 × HF)", "sort": "a molecule breaks one of a surface atom's bonds", "series": [{"series": "A molecule breaks one of a surface atom's bonds (the proton's relay: none; the surface: amorphous Si₃N₄ with 4.3 F and 4.3 NH per nm²; the site: 2; the bond: to *N (a back bond); the atom's end groups: F₂; the atom's bonds to the solid: 2; the earlier steps: 1 × HF)", "what_changes": "the etchant", "here": "COF₂"}, {"series": "A molecule breaks one of a surface atom's bonds (the etchant: COF₂; the proton's relay: none; the atom's end groups: F₂; the atom's bonds to the solid: 2; the earlier steps: 1 × HF; the kind of bond: one to the solid)", "what_changes": "the surface and its site", "here": "amorphous Si₃N₄ with 4.3 F and 4.3 NH per nm²; site 2; (*N)₂SiF₂; bond to *N (a back bond)"}, {"series": "A molecule breaks one of a surface atom's bonds (the etchant: COF₂; the proton's relay: none; the surface: amorphous Si₃N₄ with 4.3 F and 4.3 NH per nm²; the site: 2; the atom's end groups at first: F; the kind of bond: one to the solid; the earlier steps' gas: HF)", "what_changes": "the number of earlier steps on that atom", "here": "1, (*N)₂SiF₂, bond to *N (a back bond)"}], "method": "The structures were to be converged with r²SCAN+rVV10 on a slab, in VASP 6.6.1, after any search for them with a learned potential.", "no_result": "The potential found no product of an earlier step that holds together. ", "run_times": ["search for the lowest product with the learned potential PET-MAD and D3(BJ), 2 runs (97 atoms): 354 to 442 s each on 16 vCPUs (AMD EPYC, Intel Xeon)."]}